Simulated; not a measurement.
{"formula": "Na2SiS3", "space_group": "P2_1/c", "property": "Bader charges", "method": {"name": "r²SCAN, with Bader's analysis of the density", "program": "our DFT code", "known_error": "In our tests on over 100 crystals, our DFT code's and VASP's mean charges of an element differed by 0.01 e in the median, and by about 0.3 e at most, in perchlorates, where our DFT code's match a calculation with all the electrons."}, "notes": ["Sites are numbered by element in the order of the structure's list, and are given only where an element's atoms differ by 0.05 e or more.", "A Bader charge is not an oxidation state: in a salt it's usually smaller, and in an alloy it also counts how the atoms share the space.", "Our own script averages the atoms' charges, and gives any maximum of the density on a bond between two like atoms of a non-metal or metalloid to those atoms.", "The remaining notes are on the crystal's structure and ground state.", "The gap in r²SCAN is typically 20 to 30% too narrow, by our tests."], "caution": "The crystal's structure or ground state is in some doubt; see the notes after the results.", "structure": {"cell": {"a": 6.804, "b": 15.162, "c": 5.762, "beta": 113.89}, "sites": [["Na", "4e", 0.0555, 0.1666, 0.019], ["Na", "4e", 0.2849, 0.5331, 0.1596], ["Si", "4e", 0.4536, 0.1726, 0.6552], ["S", "4e", 0.1283, 0.1442, 0.554], ["S", "4e", 0.3309, 0.5712, 0.668], ["S", "4e", 0.4719, 0.6974, 0.1741]], "relaxed_in": "r²SCAN", "starting_structure": "a guess, made by putting other elements into another crystal's structure, and relaxing or resizing it with learned potentials"}, "values": {"mean_charges_e": {"Na": 0.87, "Si": 2.69, "S": -1.48}, "charges_of_unlike_sites_e": {"S1": -1.51, "S2": -1.47, "S3": -1.45}, "mean_basin_volumes_Å3": {"Na": 10.1, "Si": 5.8, "S": 36.7}}, "ground_state": {"method": "r²SCAN", "program": "our DFT code", "energy_above_hull_meV_per_atom": 0, "magnetic_order": "none"}, "notes_on_the_results": {"notes": ["The remaining notes are on the crystal's structure and ground state.", "Only estimates put some other structures of this formula higher, so one may still be lower. They rest partly on a stored DFT result in ABINIT's r²SCAN, shifted by a fit to the scale of our DFT code's r²SCAN, and partly on a structure that a learned potential relaxed, and DFT didn't."]}, "run_times": {"this_property": ["Our DFT code, r²SCAN single point with Bader charges (24 atoms, 84 k-points): 21 s on 16 vCPUs (Intel Xeon)."]}}